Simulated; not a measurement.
{"formula": "V3WS6", "space_group": "P6_322", "property": "magnetic ground state among collinear orders", "method": {"name": "r²SCAN", "program": "dft", "known_error": "On insulators without a U in our tests, it told rightly whether a magnet has a net moment or is an antiferromagnet in 124 of 135, missed measured ordered moments by 0.4 μB on average, and gave an order to 9 of 22 that really have none. Its competing phases and elements may have used any of our builds. Put on one zero, their energies agreed within 0.13 meV per atom in nine of ten, but about one magnetic run in fifty ended in another state."}, "notes": ["The moments are spins alone, and a site's is that within a sphere whose radius is about 0.4 of its atom's shortest bond.", "A label such as V1 counts that element's sites, in the structure's order.", "The values with spin–orbit coupling rest on a further run, with no atom moved and the spins started along c. All the others leave it out.", "The ground state's band edges weren't searched for again with spin–orbit coupling, so its gap with that may be too wide. The ground state's two gaps alone don't show whether spin–orbit coupling has inverted the bands."], "caution": "Some of these results are doubtful; see the notes after them.", "values": {"magnetic_order": "antiferromagnetic", "kind_of_order_is_decided_in_this_method": true, "net_moment_μB_per_formula_unit": 0.0, "site_moments_μB": {"W": [0.45, -0.45], "V1": [0.83, -0.83], "V2": [0.5, -0.5]}, "with_spin_orbit": {"sizes_of_spin_moments_μB": {"V": {"from": 0.49, "to": 0.82}, "W": 0.43}}, "without_it_on_the_same_k_points": {"sizes_of_spin_moments_μB": {"V": {"from": 0.5, "to": 0.83}, "W": 0.45}}, "list_of_orders": [{"order": "the ground state's order (spins opposed in all of the V2–W pairs at 3.02 Å, 2/3 of the V1–V2 pairs at 3.22 Å, 1/3 of the V2–W pairs at 4.37 Å, 1/3 of the V1–W pairs at 4.39 Å and 2/3 of the W–W pairs at 6.79 Å)", "energy_meV_per_magnetic_atom": -8.3}, {"order": "spins opposed in none of the V2–W pairs at 3.02 Å, 2/3 of the V1–V2 pairs at 3.22 Å, 2/3 of the V2–W pairs at 4.37 Å, 2/3 of the V1–W pairs at 4.39 Å and 2/3 of the W–W pairs at 6.79 Å", "energy_meV_per_magnetic_atom": -7.5}, {"order": "spins opposed in half of the V2–W pairs at 3.02 Å, all of the V1–V2 pairs at 3.22 Å, half of the V2–W pairs at 4.37 Å, half of the V1–W pairs at 4.39 Å and none of the W–W pairs at 6.79 Å", "energy_meV_per_magnetic_atom": 0.0}, {"order": "spins opposed in all of the V2–W pairs at 3.02 Å, all of the V1–V2 pairs at 3.22 Å, all of the V2–W pairs at 4.37 Å, none of the V1–W pairs at 4.39 Å and none of the W–W pairs at 6.79 Å", "energy_meV_per_magnetic_atom": 0}]}, "structure": {"cell": {"a": 5.583, "c": 11.985}, "sites": [["W", "2c", "1/3", "2/3", 0.25], ["V", "2a", 0, 0, 0], ["V", "4f", "1/3", "2/3", 0.5026], ["S", "12i", 0.0026, 0.3353, 0.1224]], "relaxed_in": "r²SCAN", "starting_structure": "a guess, made by putting other elements into a known structure and scaling its cell"}, "ground_state": {"method": "r²SCAN", "program": "dft", "energy_above_hull_meV_per_atom": 234}, "notes_on_the_results": {"notes": ["By their coarse meshes of k-points, the list's energies can be several meV off.", "Spins are opposed in all of the V2–W pairs at 3.03 Å and in 2/3 of the V1–V2 pairs at 3.22 Å.", "This is the lowest state found from 48 collinear starts. The list's distances and energies, per W or V atom, are from rougher runs with fewer k-points, on the structure relaxed from parallel spins. With the two compared states relaxed and with the full k-points, this state lies 9.3 meV per W or V atom below the state that parallel spins led to. Some spins of a parallel start turned over by themselves, so there is no relaxed parallel state to compare with. The list leaves out further states, from +2.6 up.", "In its magnetic order, a distortion strains the crystal by up to 0.2% and shifts atoms by up to 0.01 Å, which is averaged out in the structure that is given.", "Calculated moments can open a gap as narrow as this crystal's in one that is really a metal, as r²SCAN's do in TaSe₂, though a real gap may also be wider."]}}